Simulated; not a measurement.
{"formula": "Ac4FeOS6", "space_group": "Cm", "property": "magnetic ground state among collinear orders", "method": {"name": "r²SCAN", "program": "dft", "known_error": "On insulators without a U in our tests, it told rightly whether a magnet has a net moment or is an antiferromagnet in 124 of 135, missed measured ordered moments by 0.4 μB on average, and gave an order to 9 of 22 that really have none."}, "notes": ["The moments are spins alone, and a site's is that within a sphere whose radius is about 0.4 of its atom's shortest bond.", "A label such as Fe1 counts that element's sites, in the structure's order.", "The values with spin–orbit coupling rest on a further run, with no atom moved and the spins started along c. All the others leave it out."], "caution": "Some of these results are doubtful; see the notes after them.", "values": {"magnetic_order": "antiferromagnetic", "kind_of_order_is_decided_in_this_method": true, "net_moment_μB_per_formula_unit": 0.0, "site_moments_μB": {"Fe1": [3.13, -3.13], "Fe2": [3.31, -3.31], "S8": [0.08, -0.08], "S1": [0.1, -0.1], "S5": [0.07, -0.07], "S4": [0.1, -0.1]}, "with_spin_orbit": {"sizes_of_spin_moments_μB": {"Fe": {"from": 3.13, "to": 3.31}}}, "without_it_on_the_same_k_points": {"sizes_of_spin_moments_μB": {"Fe": {"from": 3.13, "to": 3.31}}}, "list_of_orders_from_another_structure_or_filling": [{"order": "the ground state's order (spins opposed in none of the Fe–Fe pairs at 2.50 Å, all at 4.75 Å and 2/3 at 9.77 Å)", "energy_meV_per_magnetic_atom": -49}, {"order": "spins opposed in none of the Fe–Fe pairs at 2.50 Å, none at 4.75 Å and 2/3 at 9.77 Å", "energy_meV_per_magnetic_atom": -47}, {"order": "spins opposed in none of the Fe–Fe pairs at 2.50 Å, all at 4.75 Å and none at 9.77 Å", "energy_meV_per_magnetic_atom": -0.3}, {"order": "parallel spins", "energy_meV_per_magnetic_atom": 0}, {"order": "spins opposed in all of the Fe–Fe pairs at 2.50 Å, all at 4.75 Å and none at 9.77 Å", "energy_meV_per_magnetic_atom": 117}]}, "structure": {"cell": {"a": 16.982, "b": 9.734, "c": 7.254, "beta": 90.82}, "sites": [["Fe", "2a", 0, 0, 0], ["Fe", "2a", 0.0051, 0, 0.6559], ["Ac", "2a", 0.1968, 0, 0.4201], ["Ac", "2a", 0.3369, 0, 0.9573], ["Ac", "2a", 0.6632, 0, 0.4603], ["Ac", "2a", 0.8001, 0, 0.9281], ["Ac", "4b", 0.0968, 0.2967, 0.922], ["Ac", "4b", 0.4019, 0.2079, 0.4256], ["O", "2a", 0.3334, 0, 0.3036], ["O", "2a", 0.6654, 0, 0.8031], ["S", "2a", 0.1294, 0, 0.0168], ["S", "2a", 0.4715, 0, 0.7008], ["S", "2a", 0.5273, 0, 0.2019], ["S", "2a", 0.8782, 0, 0.5545], ["S", "4b", 0.0653, 0.1913, 0.5369], ["S", "4b", 0.2337, 0.2959, 0.2066], ["S", "4b", 0.266, 0.205, 0.7023], ["S", "4b", 0.4334, 0.3044, 0.0316]], "relaxed_in": "r²SCAN", "starting_structure": "a guess, made by putting other elements into another crystal's structure, and relaxing or resizing it with learned potentials"}, "ground_state": {"method": "r²SCAN", "program": "dft", "energy_above_hull_meV_per_atom": 8}, "notes_on_the_results": {"notes": ["By their coarse meshes of k-points, the list's energies can be several meV off.", "The crystal's relaxation began in space group P3m1 with 24 atoms in the primitive cell, and didn't keep that symmetry.", "Spins are parallel out to 2.50 Å, and opposed in all of the Fe1–Fe2 pairs at 4.76 Å.", "This is the lowest state found from 13 collinear starts. The list's distances and energies, per Fe, are from rougher runs with fewer k-points, on the structure to which parallel spins first relaxed. With the two compared states relaxed and with the full k-points, this state lies 1.9 meV per Fe below parallel spins. The list leaves out further states, from +118 up. In the list, the states at −0.3 and 0 are metals.", "Parallel spins gain 65 meV per Fe on leaving the crystal's symmetry, under which the electrons share a degenerate level's orbitals equally. That comes from filling some of those orbitals rather than others, together with the distortion, and mostly from the filling if the atoms hardly move. The comparison of the orders allows for it.", "The list is from before parallel spins gained 65 meV per Fe, so its differences hold much of that gain, and aren't couplings of the spins.", "Without a U, the gap in r²SCAN of a compound with moments on an open d shell can be several times too narrow."]}}